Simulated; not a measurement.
{"material": "amorphous Si₇₈Y₂₂ oxynitride with 38% N", "family": "silicate, aluminate and oxynitride glasses", "design": {"Al": 0, "Mg": 0, "Sr": 0, "La": 0, "Y": 22, "Sc": 0, "Ta": 0, "Ti": 0, "nitrogen": 38}, "nominal_atomic_percent": {"Si": 30.14, "Y": 8.5, "O": 38.05, "N": 23.32}, "method": "One small cell of this glass, which a learned potential quenched from the melt. r²SCAN in the DFT code relaxed the atoms without spin, in a cell whose volume the potential had set, and HSE06 was run on the result. A gap lies between a cell's highest filled and lowest empty levels at Γ, so tail and defect states count. The formation energy is from the elements' crystals and O₂ and N₂ molecules, with no correction. The quench is many orders of magnitude faster than any real melt's, and the glass has no hydrogen or pores, so a deposited film may be denser or lighter. This composition may crystallise, unmix or lose nitrogen when it is really melted.", "check_against_measurements": "None of these values has been checked against measurements.", "atoms_in_the_cell": {"N": 19, "O": 32, "Si": 25, "Y": 7}, "shows_crystalline_order": false, "formation_energy_ev_per_atom": -2.328, "r2scan_gap_ev": 2.891, "hse06_gap_ev": 3.843, "relaxation": {"converged": true, "steps": 12, "energy_change_ev": -0.184, "largest_force_left_ev_per_angstrom": 0.029}, "structure_from_the_learned_potential": {"cubic_cell_side_angstrom": 10.215, "positions_angstrom": {"N": [[7.39, 3.022, 10.211], [8.456, 7.562, 9.462], [3.276, 7.313, 3.032], [3.902, 9.962, 1.449], [6.456, 3.16, 7.488], [5.882, 0.453, 5.594], [0.916, 7.387, 0.533], [4.642, 0.855, 9.355], [8.479, 4.921, 8.491], [6.319, 9.128, 0.57], [9.605, 5.264, 5.995], [6.191, 5.624, 9.071], [0.584, 8.182, 3.153], [9.019, 0.09, 4.165], [5.532, 5.819, 3.85], [1.419, 2.282, 5.782], [1.768, 1.074, 8.405], [0.913, 1.876, 3.186], [3.651, 9.646, 7.164]], "O": [[1.828, 6.764, 5.235], [0.459, 8.538, 8.255], [1.392, 9.884, 5.027], [9.636, 8.169, 5.693], [9.973, 1.772, 9.939], [7.697, 0.534, 9.367], [8.533, 1.545, 1.81], [9.431, 1.18, 7.138], [6.258, 9.304, 7.854], [3.388, 4.047, 3.738], [7.663, 4.606, 2.766], [0.601, 6.046, 8.368], [3.467, 1.153, 4.214], [7.289, 6.934, 1.767], [5.878, 0.764, 2.922], [4.787, 7.997, 5.529], [7.784, 7.102, 6.982], [1.239, 5.434, 2.96], [5.637, 8.433, 3.121], [4.554, 4.532, 6.075], [7.998, 6.783, 4.302], [4.033, 4.248, 8.573], [5.628, 2.875, 4.336], [2.391, 1.961, 0.536], [8.762, 2.731, 4.155], [1.066, 9.967, 0.783], [3.927, 2.155, 7.082], [8.955, 8.991, 1.353], [3.916, 5.6, 0.605], [3.668, 6.996, 8.73], [4.564, 2.587, 1.426], [0.44, 3.454, 7.86]], "Si": [[4.798, 3.49, 7.323], [1.82, 1.229, 4.533], [3.93, 1.262, 0.699], [4.75, 4.392, 4.491], [9.914, 4.856, 7.621], [4.476, 5.661, 9.264], [5.428, 9.611, 2.038], [4.694, 7.377, 3.946], [6.103, 10.107, 9.337], [10.208, 9.182, 4.442], [7.735, 8.109, 0.778], [3.466, 0.876, 7.981], [7.092, 3.97, 8.85], [8.419, 1.725, 0.132], [5.071, 1.229, 4.345], [8.794, 6.697, 5.684], [9.454, 1.457, 3.291], [1.742, 6.894, 3.611], [0.719, 1.944, 7.256], [1.2, 1.062, 10.029], [5.14, 9.395, 6.448], [7.611, 6.372, 8.497], [0.323, 8.639, 1.514], [7.132, 6.043, 3.138], [0.095, 7.319, 9.304]], "Y": [[3.174, 7.804, 0.798], [6.683, 2.898, 2.144], [7.645, 1.937, 5.879], [8.737, 9.309, 7.589], [2.358, 7.828, 7.031], [2.793, 4.049, 1.725], [0.549, 3.953, 4.486]]}}, "structure_relaxed_by_dft": {"cubic_cell_side_angstrom": 10.215, "positions_angstrom": {"N": [[7.421, 3.048, 0.028], [8.46, 7.541, 9.477], [3.347, 7.256, 3.035], [3.926, 9.99, 1.5], [6.38, 3.172, 7.547], [5.802, 0.486, 5.568], [0.919, 7.32, 0.551], [4.613, 0.826, 9.345], [8.459, 4.91, 8.468], [6.327, 9.133, 0.577], [9.608, 5.24, 5.991], [6.183, 5.634, 9.066], [0.667, 8.132, 3.154], [9.002, 10.138, 4.131], [5.664, 5.844, 3.88], [1.283, 2.347, 5.716], [1.745, 1.076, 8.393], [0.765, 1.831, 3.164], [3.621, 9.668, 7.124]], "O": [[1.906, 6.791, 5.246], [0.451, 8.57, 8.333], [1.393, 9.912, 5.012], [9.769, 8.142, 5.755], [9.959, 1.679, 9.964], [7.661, 0.54, 9.329], [8.439, 1.418, 1.77], [9.405, 1.186, 7.132], [6.241, 9.326, 7.821], [3.531, 4.134, 3.636], [7.906, 4.656, 2.872], [0.563, 6.078, 8.34], [3.403, 1.241, 4.19], [7.314, 6.905, 1.769], [5.868, 0.825, 2.925], [4.829, 7.998, 5.528], [7.84, 7.128, 6.993], [1.27, 5.389, 2.999], [5.685, 8.471, 3.132], [4.536, 4.567, 6.069], [8.126, 6.871, 4.294], [3.988, 4.312, 8.573], [5.649, 2.903, 4.375], [2.397, 1.92, 0.547], [8.517, 2.515, 4.067], [1.128, 9.88, 0.767], [3.856, 2.199, 7.087], [8.982, 8.959, 1.371], [3.945, 5.644, 0.607], [3.692, 7.065, 8.759], [4.616, 2.619, 1.373], [0.41, 3.441, 7.92]], "Si": [[4.734, 3.533, 7.332], [1.74, 1.266, 4.501], [3.95, 1.276, 0.717], [4.824, 4.432, 4.492], [9.911, 4.844, 7.623], [4.468, 5.712, 9.263], [5.457, 9.651, 2.057], [4.761, 7.384, 3.941], [6.078, 10.1, 9.319], [0.048, 9.122, 4.434], [7.743, 8.101, 0.782], [3.445, 0.888, 7.965], [7.069, 3.987, 8.874], [8.39, 1.702, 0.121], [5.006, 1.285, 4.314], [8.863, 6.715, 5.707], [9.348, 1.292, 3.262], [1.818, 6.836, 3.63], [0.7, 1.971, 7.233], [1.21, 1.01, 10.04], [5.112, 9.409, 6.417], [7.611, 6.371, 8.495], [0.34, 8.577, 1.536], [7.255, 6.066, 3.179], [0.083, 7.308, 9.334]], "Y": [[3.181, 7.845, 0.817], [6.791, 2.947, 2.217], [7.538, 1.935, 5.951], [8.785, 9.319, 7.601], [2.326, 7.841, 7.028], [2.831, 4.086, 1.707], [0.202, 3.912, 4.285]]}}, "run_times": ["a learned potential's quench at 7 K/ps in LAMMPS, 4 melts to a run, 4 runs (396 to 404 atoms): 3,848 to 6,528 s each on 4 vCPUs (AMD EPYC, Intel Xeon).", "a learned potential's quench of 6 small cells in LAMMPS (80 atoms): 378 s on 4 vCPUs (AMD EPYC).", "r²SCAN relaxation, 6 runs (78 to 83 atoms): 38 to 78 s each on 16 vCPUs (AMD EPYC, Intel Xeon).", "r²SCAN single point, 6 runs (78 to 83 atoms): 4 to 12 s each on 16 vCPUs (AMD EPYC, Intel Xeon).", "HSE06 single point, 6 runs (78 to 83 atoms): 10 to 25 s each on 16 vCPUs (AMD EPYC)."]}